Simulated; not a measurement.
{"title": "A radical breaks one of a surface atom's bonds (the etchant: Cl; the surface: Si(111), with one Cl on each top Si atom; the site: 1; the bond: to *Si (a back bond); the atom's end groups: Cl₃; the atom's bonds to the solid: 1; the atom that the radical attacks: the reacting one; the earlier steps: 2 × Cl₂)", "sort": "a radical breaks one of a surface atom's bonds", "series": [{"series": "A radical breaks one of a surface atom's bonds (the surface: Si(111), with one Cl on each top Si atom; the site: 1; the bond: to *Si (a back bond); the atom's end groups: Cl₃; the atom's bonds to the solid: 1; the atom that the radical attacks: the reacting one; the earlier steps: 2 × Cl₂)", "what_changes": "the etchant", "here": "Cl"}, {"series": "A radical breaks one of a surface atom's bonds (the etchant: Cl; the atom's end groups: Cl₃; the atom's bonds to the solid: 1; the atom that the radical attacks: the reacting one; the earlier steps: 2 × Cl₂; the kind of bond: one to the solid)", "what_changes": "the surface and its site", "here": "Si(111), with one Cl on each top Si atom; site 1; (*Si)SiCl₃; bond to *Si (a back bond)"}, {"series": "A radical breaks one of a surface atom's bonds (the etchant: Cl; the surface: Si(111), with one Cl on each top Si atom; the site: 1; the atom's end groups at first: Cl; the atom that the radical attacks: the reacting one; the kind of bond: one to the solid; the earlier steps' gas: Cl₂)", "what_changes": "the number of earlier steps on that atom", "here": "2, (*Si)SiCl₃, bond to *Si (a back bond)"}, {"series": "A radical breaks one of a surface atom's bonds (the etchant: X; the surface: Si(111), with one X on each top Si atom; the site: 1; the bond: to *Si (a back bond); the atom's end groups: X₃; the atom's bonds to the solid: 1; the atom that the radical attacks: the reacting one; the earlier steps: 2 × X₂)", "what_changes": "the halogen X", "here": "Cl"}], "method": "The structures were to be converged with r²SCAN+rVV10 on a slab, in the DFT code, after any search for them with a learned potential.", "no_result": "The step wasn't searched, since the product of the earlier step (*Si)₂SiCl₂ + Cl₂(g) → (*Si)SiCl₃ + *SiCl rearranged as it relaxed. ", "run_times": ["search for the lowest product with the learned potential PET-MAD and D3(BJ), 3 runs (74 to 76 atoms): 94 to 251 s each on 16 vCPUs (AMD EPYC, Intel Xeon).", "r²SCAN+rVV10 relaxation, with the learned potential PET-MAD choosing the steps, 4 runs (72 to 76 atoms): 22 to 36 s each on 16 vCPUs (AMD EPYC).", "r²SCAN+rVV10 single point, with a search for lower electronic states, 4 runs (72 to 76 atoms): 39 to 45 s each on 16 vCPUs (AMD EPYC).", "r²SCAN+rVV10 relaxation of a molecule in the DFT code, with the learned potential PET-MAD choosing the steps (2 atoms): 10 s on 8 vCPUs (AMD EPYC).", "r²SCAN+rVV10 single point of a molecule in the DFT code, with a search for lower electronic states (2 atoms): 13 s on 8 vCPUs (AMD EPYC)."]}